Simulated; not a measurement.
{"formula": "Ra2Pt3O8", "space_group": "C2/m", "property": "Bader charges", "method": {"name": "r²SCAN, with Bader's analysis of the density", "program": "our DFT code", "known_error": "In our tests on over 100 crystals, our DFT code's and VASP's mean charges of an element differed by 0.01 e in the median, and by about 0.3 e at most, in perchlorates, where our DFT code's match a calculation with all the electrons."}, "notes": ["Sites are numbered by element in the order of the structure's list, and are given only where an element's atoms differ by 0.05 e or more.", "A Bader charge is not an oxidation state: in a salt it's usually smaller, and in an alloy it also counts how the atoms share the space.", "Our own script averages the atoms' charges, and gives any maximum of the density on a bond between two like atoms of a non-metal or metalloid to those atoms.", "The values leave out spin–orbit coupling.", "The remaining notes are on the crystal's structure and ground state.", "Rough estimates, from structures that learned potentials relaxed, put some other structures of this formula higher, and DFT didn't calculate them.", "Nearly all the compounds of Ra from which the hull is built are copies of like elements' compounds, so a missing competing phase is likelier than usual."], "caution": "The crystal's structure or ground state is in some doubt; see the notes after the results.", "values": {"mean_charges_e": {"Ra": 1.67, "Pt": 1.56, "O": -1.0}, "charges_of_unlike_sites_e": {"O1": -0.94, "O2": -0.98, "O3": -1.04}, "mean_basin_volumes_Å3": {"Ra": 30.0, "Pt": 13.6, "O": 13.4}}, "structure": {"cell": {"a": 12.665, "b": 6.373, "c": 5.469, "beta": 109.85}, "sites": [["Ra", "4i", 0.2816, 0, 0.8239], ["Pt", "2a", 0, 0, 0], ["Pt", "4h", 0, 0.2515, 0.5], ["O", "4i", 0.0816, 0, 0.3961], ["O", "4i", 0.4111, 0, 0.5474], ["O", "8j", 0.0892, 0.2209, 0.8847]], "relaxed_in": "r²SCAN", "starting_structure": "a guess, made by putting other elements into another crystal's structure, with its cell estimated from like compounds, by learned potentials and a fit to DFT's volumes"}, "ground_state": {"method": "r²SCAN", "program": "our DFT code", "energy_above_hull_meV_per_atom": 54, "magnetic_order": "none"}, "notes_on_the_results": {"notes": ["The remaining notes are on the crystal's structure and ground state.", "In our tests on compounds of Rh, Ir, Pd, Pt or Au with oxygen or a halogen, so narrow a gap in r²SCAN was typically 45 to 65% narrower than HSE06's, which may itself be too wide."]}, "run_times": {"this_property": ["Our DFT code, r²SCAN single point with Bader charges (13 atoms, 192 k-points): 54 s on 4 vCPUs (Intel Xeon)."]}}